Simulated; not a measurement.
{"formula": "SrCaZnSi3", "space_group": "Fmmm", "property": "Bader charges", "method": {"name": "r²SCAN, with Bader's analysis of the density", "program": "our DFT code", "known_error": "In our tests on over 100 crystals, our DFT code's and VASP's mean charges of an element differed by 0.01 e in the median, and by about 0.3 e at most, in perchlorates, where our DFT code's match a calculation with all the electrons."}, "notes": ["A Bader charge is not an oxidation state: in a salt it's usually smaller, and in an alloy it also counts how the atoms share the space.", "Our own script averages the atoms' charges, and gives any maximum of the density on a bond between two like atoms of a non-metal or metalloid to those atoms.", "Electrons between the atoms, as in an electride, count as an atom's unless the density has a maximum there."], "structure": {"cell": {"a": 8.189, "b": 9.114, "c": 14.128}, "sites": [["Sr", "8h", 0, 0.2459, 0], ["Ca", "8f", 0.25, 0.25, 0.25], ["Zn", "8i", 0, 0, 0.3328], ["Si", "8i", 0, 0, 0.1672], ["Si", "16n", 0.2498, 0, 0.4158]], "relaxed_in": "r²SCAN", "starting_structure": "a guess, made by putting other elements into another crystal's structure, and relaxing or resizing it with learned potentials"}, "values": {"mean_charges_e": {"Sr": 1.33, "Ca": 1.39, "Zn": -0.36, "Si": -0.78}, "mean_basin_volumes_Å3": {"Sr": 18.9, "Ca": 15.0, "Zn": 20.9, "Si": 25.7}}, "ground_state": {"method": "r²SCAN", "program": "our DFT code", "energy_above_hull_meV_per_atom": 6, "magnetic_order": "none"}, "run_times": {"this_property": ["Our DFT code, r²SCAN single point with Bader charges (12 atoms, 360 k-points): 12 s on 16 vCPUs (AMD EPYC)."]}}